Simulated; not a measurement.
{"property": "how strain changes a point defect's energies", "host": "α-quartz", "formula": "SiO2", "defect": "Al on a site of Si paired with C on a site of Si", "symbol": "Al_Si–C_Si", "method": "Plane-wave PAW DFT, in a supercell of 144 sites with one k-point away from Γ, Gaussian smearing of 0.01 eV and no symmetry, at 0 K and without vibrations, dispersion or spin–orbit coupling. Each charge starts from its own lowest site, structure and spin, which a search of many sites, rebonded shapes and random moves had found in r²SCAN and HSE06, without strain and with an older build. HSE06 relaxed the atoms to 0.005 eV/Å without strain, and to 0.01 at each strain of the series. DD-r²SCAN and r²SCAN each moved the atoms again, without strain. Each method has its own lattice and elastic constants, and its cutoff's middle is 510 eV in HSE06, 570 eV in DD-r²SCAN and 570 eV in r²SCAN. DD-r²SCAN is a dielectric-dependent global hybrid on r²SCAN, whose 41.7% of exact exchange is the inverse of r²SCAN's optical permittivity. G₀W₀ gives only the slope of the host's gap, on r²SCAN's orbitals and lattice and among 4×4×2 k-points, and warned that its gap or screening isn't converged. Each relaxed cell was searched for lower electronic states, with an open shell's net spin held. A strained one starts from the unstrained structure and magnetic order, so another form may come lower under strain. Dipoles come from the stress less the perfect supercell's, averaged over the defect's own symmetry. Charged formation energies have Kumagai and Oba's correction, with r²SCAN's static permittivity and its slope in the strain. Their dipoles take the band edge's own slope, in place of the program's estimated offset.", "known_error": "Against measurements, and as a share of their mean size, HSE06 missed the volumes of 12 dopants in Si, Ge, GaAs and diamond by 20% on average, the pressure shifts of 16 levels in Si, Ge, GaAs and InP by 19%, and the traceless dipoles of 6 defects in Si and diamond by 26%, with every clear sign right. Most of those levels' shifts are largely the band's own. No other host was checked, and so no oxide or nitride.", "definitions": "Strain and stress are positive in tension. The conventional cell's a lies along x and its b in the plane of x and y, and tensors are listed as xx, yy, zz, yz, xz and xy. The elastic dipole is minus the formation energy's slope in the strain, with the atoms' chemical potentials fixed. The relaxation volume is that energy's slope in the pressure, where 1 Å³ is 6.24 meV/GPa. It's the crystal's change of volume at a fixed number of sites. An atom's listed neighbours are only its nearest, and may leave out bonds that are over about a tenth longer. A charged defect's values depend on where its electrons go, and have the Fermi level tied to the valence band's top unless they name the conduction band. Where a strain splits either edge, dipoles and slopes take its mean, while the series takes the highest valence state and the lowest conduction one. Under biaxial strain the crystal is a film on the named plane with a free face, and under uniaxial stress a bar along the named direction with free sides, both by linear elasticity. Slopes are for the printed orientation under each equivalent plane or direction. The series takes at each sign the one that lowers the energy most, as if the defect could turn. Each charge is oriented and turned by itself, so the difference of two charges' printed slopes needn't be a level's. The values hold only for the printed form and its copies under the host's symmetry. Any form on an unlike site or along an unlike bond wasn't strained, though it can lie close in energy and have slopes of the other sign.", "notes": ["In this host relaxation volumes, and the slopes that follow from them, can depend on the supercell's size. In r²SCAN a larger supercell changed 5 of 14 tested states' relaxation volumes in this host by 12 to 26%.", "A charged state's volume from the pressure series' energies is rough in this host. A level that involves a strongly relaxed state can depend on the cell. ", "All the methods share a supercell and k-point that needn't have the host's symmetry. Where an unpaired electron has nearly equal orbitals to choose from, that can pick one or turn the dipole."], "host_crystal": {"space_group": "P3_221", "a_b_c_Å": {"HSE06": [4.982, 4.982, 5.467], "DD-r²SCAN": [4.904, 4.904, 5.392], "r²SCAN": [4.919, 4.919, 5.416]}, "volume_per_atom_Å3": {"HSE06": 13.06, "DD-r²SCAN": 12.48, "r²SCAN": 12.61}, "bulk_modulus_GPa": {"HSE06": 32, "DD-r²SCAN": 36, "r²SCAN": 38}, "elastic_constants_in_HSE06_GPa": {"C11": 87, "C12": -3, "C13": 7, "C14": 20, "C24": -20, "C33": 94, "C44": 55, "C56": 20, "C66": 45}, "band_gap_eV": {"HSE06": 7.7, "DD-r²SCAN": 10.63, "r²SCAN": 6.61}, "gap_under_pressure_meV_per_GPa": {"HSE06": 105.0, "DD-r²SCAN": 129.0, "r²SCAN": 93.1, "G₀W₀": 77.2}, "dipole_to_add_per_unit_charge_for_the_conduction_band_in_HSE06_eV": [3.5, 3.5, 3.0, 0.0, 0.0, 0.0]}, "states": [{"charge": 1, "net_spin_μB": 2, "structure_in_HSE06": {"point_group_within_0.04_Å": "1", "in_words": "One C lies between the sites, with 3 O at 1.25 to 1.29 Å. One Al has 4 O at 1.69 to 1.82 Å, and lies 0.24 Å from a site of Si, which in the perfect crystal has 4 neighbours at a mean 1.61 Å. A site of Si, which in the perfect crystal has 4 neighbours at a mean 1.61 Å, is empty, with 3 O at 1.42 to 1.56 Å and 1 O at 1.77 Å from its middle. The host's other largest moves are O by 0.50 Å, O by 0.41 Å and O by 0.40 Å. The largest moments, in μB, are 0.87 on O and 0.67 on O.", "nearest_atoms_Å": ["C -0.21 0.99 -0.34", "Al 0.81 -1.45 1.01", "O 0.10 0.11 0.48", "O -1.20 1.79 -0.12", "O 0.46 1.14 -1.43", "O 2.16 -1.25 2.00", "O 0.86 -2.67 -0.16", "O -1.74 -0.77 -1.41", "O -0.41 -2.08 2.20"]}, "Bader_charges_and_volumes_in_HSE06": "C +2.49 e and 2.6 Å³; Al +2.60 e and 3.5 Å³; the perfect host's O -1.68 e and 18.2 Å³; the perfect host's Si +3.35 e and 2.7 Å³", "elastic_dipole_eV": {"HSE06": [1.2, -2.1, -1.0, 1.7, 4.4, 5.1], "DD-r²SCAN": [2.0, -2.6, -1.2, 2.1, 4.6, 4.8], "r²SCAN": [2.5, -1.9, -0.7, 1.7, 3.2, 3.8]}, "relaxation_volume_Å3": {"HSE06": -3.2, "DD-r²SCAN": -2.6, "r²SCAN": 0.2}, "relaxation_volume_with_the_Fermi_level_at_the_conduction_band_Å3": {"HSE06": 13.7, "DD-r²SCAN": 18.1, "r²SCAN": 15.1}, "slopes_of_the_formation_energy": {"meV_per_%_of_biaxial_strain": {"(0 0 1)": {"HSE06": 8, "DD-r²SCAN": 5, "r²SCAN": -8}}, "meV_per_%_of_strain_under_uniaxial_stress": {"[1 0 0]": {"HSE06": -7, "DD-r²SCAN": -15, "r²SCAN": -23}, "[1 1 0]": {"HSE06": -22, "DD-r²SCAN": -20, "r²SCAN": -22}, "[0 1 0]": {"HSE06": 41, "DD-r²SCAN": 42, "r²SCAN": 35}}}}, {"charge": 0, "net_spin_μB": 1, "structure_in_HSE06": {"point_group_within_0.04_Å": "1", "in_words": "One C lies between the sites, with 3 O at 1.23 to 1.30 Å. One Al has 4 O at 1.71 to 1.86 Å, and lies on a site of Si, which in the perfect crystal has 4 neighbours at a mean 1.61 Å. A site of Si, which in the perfect crystal has 4 neighbours at a mean 1.61 Å, is empty, with 3 O at 1.44 to 1.54 Å and 1 O at 1.77 Å from its middle. The host's other largest moves are O by 0.50 Å, O by 0.38 Å and O by 0.38 Å. The largest moments, in μB, are 0.87 on O.", "nearest_atoms_Å": ["C -0.18 1.00 -0.38", "Al 0.78 -1.49 1.08", "O 0.15 0.13 0.43", "O -1.18 1.80 -0.15", "O 0.47 1.17 -1.49", "O -0.38 -1.97 2.24", "O 2.31 -1.23 1.82", "O 0.88 -2.61 -0.21", "O -1.74 -0.73 -1.47"]}, "Bader_charges_and_volumes_in_HSE06": "C +2.47 e and 2.7 Å³; Al +2.60 e and 3.5 Å³", "elastic_dipole_eV": {"HSE06": [3.6, -2.4, -1.3, 3.2, 3.3, 4.0], "DD-r²SCAN": [3.8, -2.4, -1.2, 3.5, 3.3, 3.9], "r²SCAN": [3.6, -1.9, -1.0, 3.4, 2.7, 3.6]}, "relaxation_volume_Å3": {"HSE06": 0.1, "DD-r²SCAN": 0.8, "r²SCAN": 1.4}, "slopes_of_the_formation_energy": {"meV_per_%_of_biaxial_strain": {"(0 0 1)": {"HSE06": -13, "DD-r²SCAN": -16, "r²SCAN": -19}}, "meV_per_%_of_strain_under_uniaxial_stress": {"[1 0 0]": {"HSE06": -26, "DD-r²SCAN": -28, "r²SCAN": -28}, "[1 1 0]": {"HSE06": -22, "DD-r²SCAN": -24, "r²SCAN": -26}, "[0 1 0]": {"HSE06": 29, "DD-r²SCAN": 31, "r²SCAN": 29}}}}, {"charge": -1, "net_spin_μB": 0, "structure_in_HSE06": {"point_group_within_0.1_Å": "1", "in_words": "One C has 4 O at 1.31 to 1.41 Å, and lies on a site of Si, which in the perfect crystal has 4 neighbours at a mean 1.61 Å. One Al has 4 O at 1.73 to 1.77 Å, and lies 0.21 Å from a site of Si, which in the perfect crystal has 4 neighbours at a mean 1.61 Å. The host's other largest moves are O by 0.37 Å.", "nearest_atoms_Å": ["C -0.70 0.97 -0.86", "Al 0.64 -1.00 0.86", "O 0.04 0.49 0.12", "O -1.55 0.01 -1.43", "O 0.11 1.47 -1.91", "O -1.55 2.00 -0.42", "O 0.80 -2.24 -0.33", "O -0.45 -1.55 2.09", "O 2.17 -0.74 1.65"]}, "Bader_charges_and_volumes_in_HSE06": "C +2.32 e and 2.2 Å³; Al +2.60 e and 3.5 Å³", "elastic_dipole_eV": {"HSE06": [0.1, -7.0, -5.0, 0.0, -0.2, -1.4], "DD-r²SCAN": [0.0, -6.8, -5.2, 0.2, -0.2, -1.4], "r²SCAN": [0.1, -6.3, -4.8, 0.3, -0.2, -1.3]}, "relaxation_volume_Å3": {"HSE06": -19.7, "DD-r²SCAN": -17.4, "r²SCAN": -15.0}, "relaxation_volume_with_the_Fermi_level_at_the_conduction_band_Å3": {"HSE06": -36.5, "DD-r²SCAN": -38.1, "r²SCAN": -29.9}, "slopes_of_the_formation_energy": {"meV_per_%_of_biaxial_strain": {"(0 0 1)": {"HSE06": 62, "DD-r²SCAN": 60, "r²SCAN": 51}}, "meV_per_%_of_strain_under_uniaxial_stress": {"[1 0 0]": {"HSE06": -7, "DD-r²SCAN": -13, "r²SCAN": -15}, "[1 1 0]": {"HSE06": 60, "DD-r²SCAN": 57, "r²SCAN": 52}, "[0 1 0]": {"HSE06": 36, "DD-r²SCAN": 32, "r²SCAN": 27}}}}], "levels": [{"transition": "(+1/0)", "above_the_valence_band_eV": {"HSE06": 0.44, "DD-r²SCAN": 2.15, "r²SCAN": 0.03}, "growth_of_its_distance_from_the_valence_band_meV_per_GPa": {"HSE06": 21, "DD-r²SCAN": 21, "r²SCAN": 8}, "growth_of_its_distance_from_the_conduction_band_meV_per_GPa": {"HSE06": 84, "DD-r²SCAN": 108, "r²SCAN": 85}}, {"transition": "(0/-1)", "above_the_valence_band_eV": {"HSE06": 2.18, "DD-r²SCAN": 3.89, "r²SCAN": 1.27}, "growth_of_its_distance_from_the_valence_band_meV_per_GPa": {"HSE06": -124, "DD-r²SCAN": -114, "r²SCAN": -103}, "growth_of_its_distance_from_the_conduction_band_meV_per_GPa": {"HSE06": 229, "DD-r²SCAN": 243, "r²SCAN": 196}}], "agreement_of_the_methods": "Each of the defect's volumes and slopes has 3 methods. Of the 20 that aren't close to zero, they differ on the sign of 1 (the volume of the charge +1), and their range is a median 22% of the largest size. They agree on the order of the charges' volumes.", "series_in_HSE06": {"hydrostatic_pressure": {"volume_change_%": [-1.5, 0.0, 1.5], "pressure_GPa": [0.52, 0.0, -0.45], "band_gap_eV": [7.754, 7.702, 7.649], "charge_+1": {"change_in_formation_energy_meV": [-8, 0, 14], "the_same_at_the_conduction_band_meV": [43, 0, -40], "mean_distance_from_C_to_its_3_nearest_O_Å": [1.274, 1.275, 1.275], "mean_distance_from_Al_to_its_4_nearest_O_Å": [1.746, 1.748, 1.748]}, "charge_0": {"change_in_formation_energy_meV": [1, 0, 0], "mean_distance_from_C_to_its_3_nearest_O_Å": [1.276, 1.277, 1.277], "mean_distance_from_Al_to_its_4_nearest_O_Å": [1.746, 1.748, 1.749]}, "charge_-1": {"change_in_formation_energy_meV": [-58, 0, 56], "mean_distance_from_C_to_its_4_nearest_O_Å": [1.387, 1.387, 1.388], "mean_distance_from_Al_to_its_4_nearest_O_Å": [1.742, 1.742, 1.743]}, "(+1/0)_above_the_valence_band_eV": [0.451, 0.441, 0.428], "(0/-1)_above_the_valence_band_eV": [2.12, 2.178, 2.233]}, "biaxial_strain_on_(0 0 1)": {"strain_%": [-2.0, -1.0, 0.0, 1.0, 2.0], "stress_GPa": [-1.82, -0.88, 0.0, 0.78, 1.53], "volume_change_per_unit_strain": 1.85, "band_gap_eV": [7.834, 7.768, 7.702, 7.633, 7.55], "rise_of_the_valence_top_beyond_its_mean_slope_meV": [-1, -1, 0, 4, 21], "charge_+1": {"change_in_formation_energy_meV": [-25, -10, 0, 11, 35], "the_same_at_the_conduction_band_meV": [106, 55, 0, -59, -117], "mean_distance_from_C_to_its_3_nearest_O_Å": [1.274, 1.274, 1.275, 1.275, 1.275], "mean_distance_from_Al_to_its_4_nearest_O_Å": [1.74, 1.744, 1.748, 1.751, 1.754]}, "charge_0": {"change_in_formation_energy_meV": [22, 12, 0, -14, -28], "mean_distance_from_C_to_its_3_nearest_O_Å": [1.276, 1.276, 1.277, 1.277, 1.277], "mean_distance_from_Al_to_its_4_nearest_O_Å": [1.743, 1.745, 1.748, 1.75, 1.752]}, "charge_-1": {"change_in_formation_energy_meV": [-121, -61, 0, 58, 106], "mean_distance_from_C_to_its_4_nearest_O_Å": [1.386, 1.387, 1.387, 1.388, 1.388], "mean_distance_from_Al_to_its_4_nearest_O_Å": [1.74, 1.741, 1.742, 1.743, 1.744]}, "(+1/0)_above_the_valence_band_eV": [0.488, 0.464, 0.441, 0.416, 0.378], "(0/-1)_above_the_valence_band_eV": [2.035, 2.105, 2.178, 2.251, 2.312]}, "uniaxial_stress_along_[1 0 0]_unless_another_is_named": {"strain_%": [-1.0, 0.0, 1.0], "stress_GPa": [-0.8, 0.0, 0.8], "volume_change_per_unit_strain": 0.89, "band_gap_eV": [7.733, 7.702, 7.657], "rise_of_the_valence_top_beyond_its_mean_slope_meV": [0, 0, 13], "charge_+1": {"direction": ["[0 1 0]", null, "[1 1 0]"], "change_in_formation_energy_meV": [-40, 0, -12], "the_same_at_the_conduction_band_meV": [-9, 0, -57], "mean_distance_from_C_to_its_3_nearest_O_Å": [1.274, 1.275, 1.275], "mean_distance_from_Al_to_its_4_nearest_O_Å": [1.746, 1.748, 1.748]}, "charge_0": {"direction": ["[0 1 0]", null, "[1 0 0]"], "change_in_formation_energy_meV": [-28, 0, -27], "mean_distance_from_C_to_its_3_nearest_O_Å": [1.276, 1.277, 1.277], "mean_distance_from_Al_to_its_4_nearest_O_Å": [1.746, 1.748, 1.749]}, "charge_-1": {"direction": ["[1 1 0]", null, "[1 0 0]"], "change_in_formation_energy_meV": [-58, 0, -21], "mean_distance_from_C_to_its_4_nearest_O_Å": [1.387, 1.387, 1.388], "mean_distance_from_Al_to_its_4_nearest_O_Å": [1.743, 1.742, 1.743]}, "(+1/0)_above_the_valence_band_eV": [0.454, 0.441, 0.426], "(0/-1)_above_the_valence_band_eV": [2.148, 2.178, 2.184]}}, "run_times": ["HSE06 relaxation and search for lower states of the perfect supercell, in the DFT code (144 atoms): 24 s on one H200.", "HSE06 relaxation and search for lower states, in the DFT code, 3 runs (144 atoms): 23 to 39 s each on one H100.", "HSE06 relaxations and searches for lower states under strain of the perfect supercell, in the DFT code, 2 runs (144 atoms): 36 to 37 s each on one H100.", "HSE06 relaxations and searches for lower states under strain of the perfect supercell, in the DFT code, 3 runs (144 atoms): 38 to 68 s each on one H200.", "HSE06 relaxations and searches for lower states under strain, in the DFT code, 3 runs (144 atoms): 141 to 236 s each on one H100.", "DD-r²SCAN relaxation and search for lower states of the perfect supercell, in the DFT code (144 atoms): 47 s on one H200.", "DD-r²SCAN relaxation and search for lower states, in the DFT code, 3 runs (144 atoms): 36 to 80 s each on one H100.", "r²SCAN relaxation and search for lower states of the perfect supercell, in the DFT code (144 atoms): 97 s on 8 vCPUs (AMD EPYC).", "r²SCAN relaxation and search for lower states, in the DFT code, 3 runs (144 atoms): 123 to 343 s each on 8 vCPUs (AMD EPYC 9755)."]}